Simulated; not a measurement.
{"series": "The ideal strength of B2 crystals in biaxial tension in (1 1 1)", "what_changes": "the crystal", "about": "These values are gathered from the members' own records, and the series may have further members that aren't given here. A pair of members is compared in the methods that have both. The methods disagree on it if two put it in opposite orders, each by more than any stated margin, and it's otherwise too close to tell if one is within that margin. Signs are counted likewise. A percentage is null where the mean size is within the margin. Agreement between methods doesn't show that they're right.", "quantities": [{"quantity": "the peak stress, in GPa", "methods_and_checks": ["The ideal strength is the first peak of the true stress against the engineering strain, along a path that keeps the cell's periodicity and the symmetry that the load leaves. It is an upper bound for a crystal with no defects, and real ones usually fail far below it. Each functional followed its own path in VASP 6.6.1 (a patched build). Values of this sort haven't been checked against measurements."], "members": [{"member": "B2 CoAl", "note": "At the highest stress, r²SCAN has a state with moments of up to 1.06 μB that is 52.5 meV an atom lower. On the same structure its stress is about 34.1 GPa, against 37.2 without spin. That order isn't included.", "r2SCAN": 37.2, "PBEsol": 35.4, "RPBE": 30.5}, {"member": "B2 NiAl", "note": "In r²SCAN the path becomes unstable at about 8.1% strain and 22.9 GPa, which is 74% of its highest stress, by a soft phonon at q = (0.25, 0.25, 0.25). Beyond that the crystal would leave this path. It may fail there, or turn into a less symmetric form that carries more, which wasn't followed.", "r2SCAN": 31.1, "PBEsol": 29.8, "RPBE": 25.2}, {"member": "B2 RuAl", "note": "In r²SCAN the path becomes unstable at about 7.8% strain and 26.2 GPa, which is 70% of its highest stress, by a soft phonon at q = (0, 0.5, 0.5). Beyond that the crystal would leave this path. It may fail there, or turn into a less symmetric form that carries more, which wasn't followed. At the highest stress, r²SCAN has a state with moments of up to 0.42 μB that is 7.4 meV an atom lower. On the same structure its stress is about 36.9 GPa, against 37.2 without spin.", "r2SCAN": 37.2, "PBEsol": 36.8, "RPBE": 31.8}, {"member": "B2 RuSi", "note": "In r²SCAN the path becomes unstable at about 5.8% strain and 18.6 GPa, which is 51% of its highest stress, by a soft phonon at Γ. Beyond that the crystal would leave this path. It may fail there, or turn into a less symmetric form that carries more, which wasn't followed.", "r2SCAN": 36.2, "PBEsol": 38.2, "RPBE": 32.4}], "agreement": {"margin": 0.2, "all methods": {"on_each_member's_sign": {"agree": 4, "disagree": 0}, "on_each_pair's_order": {"agree": 3, "disagree": 2, "too_close_to_tell": 1}}, "PBEsol against r2SCAN": {"on_each_member's_sign": {"agree": 4, "disagree": 0}, "on_each_pair's_order": {"agree": 3, "disagree": 2, "too_close_to_tell": 1}, "mean_difference": -0.375, "mean_absolute_difference_as_percent_of_the_mean_size": 3.9, "mean_absolute_difference_in_changes_between_members_as_percent_of_their_mean_size": 63.7}, "RPBE against r2SCAN": {"on_each_member's_sign": {"agree": 4, "disagree": 0}, "on_each_pair's_order": {"agree": 3, "disagree": 2, "too_close_to_tell": 1}, "mean_difference": -5.45, "mean_absolute_difference_as_percent_of_the_mean_size": 15.4, "mean_absolute_difference_in_changes_between_members_as_percent_of_their_mean_size": 47.7}}}, {"quantity": "the strain at the peak, in per cent", "methods_and_checks": ["The ideal strength is the first peak of the true stress against the engineering strain, along a path that keeps the cell's periodicity and the symmetry that the load leaves. It is an upper bound for a crystal with no defects, and real ones usually fail far below it. Each functional followed its own path in VASP 6.6.1 (a patched build). Values of this sort haven't been checked against measurements."], "members": [{"member": "B2 CoAl", "note": "At the highest stress, r²SCAN has a state with moments of up to 1.06 μB that is 52.5 meV an atom lower. On the same structure its stress is about 34.1 GPa, against 37.2 without spin. That order isn't included.", "r2SCAN": 20.0, "PBEsol": 20.0, "RPBE": 20.0}, {"member": "B2 NiAl", "note": "In r²SCAN the path becomes unstable at about 8.1% strain and 22.9 GPa, which is 74% of its highest stress, by a soft phonon at q = (0.25, 0.25, 0.25). Beyond that the crystal would leave this path. It may fail there, or turn into a less symmetric form that carries more, which wasn't followed.", "r2SCAN": 18.0, "PBEsol": 18.0, "RPBE": 18.0}, {"member": "B2 RuAl", "note": "In r²SCAN the path becomes unstable at about 7.8% strain and 26.2 GPa, which is 70% of its highest stress, by a soft phonon at q = (0, 0.5, 0.5). Beyond that the crystal would leave this path. It may fail there, or turn into a less symmetric form that carries more, which wasn't followed. At the highest stress, r²SCAN has a state with moments of up to 0.42 μB that is 7.4 meV an atom lower. On the same structure its stress is about 36.9 GPa, against 37.2 without spin.", "r2SCAN": 20.0, "PBEsol": 20.0, "RPBE": 18.0}, {"member": "B2 RuSi", "note": "In r²SCAN the path becomes unstable at about 5.8% strain and 18.6 GPa, which is 51% of its highest stress, by a soft phonon at Γ. Beyond that the crystal would leave this path. It may fail there, or turn into a less symmetric form that carries more, which wasn't followed.", "r2SCAN": 20.0, "PBEsol": 20.0, "RPBE": 20.0}], "agreement": {"margin": 2.0, "all methods": {"on_each_member's_sign": {"agree": 4, "disagree": 0}, "on_each_pair's_order": {"agree": 0, "disagree": 0, "too_close_to_tell": 6}}, "PBEsol against r2SCAN": {"on_each_member's_sign": {"agree": 4, "disagree": 0}, "on_each_pair's_order": {"agree": 0, "disagree": 0, "too_close_to_tell": 6}, "mean_difference": 0.0, "mean_absolute_difference_as_percent_of_the_mean_size": 0.0, "mean_absolute_difference_in_changes_between_members_as_percent_of_their_mean_size": null}, "RPBE against r2SCAN": {"on_each_member's_sign": {"agree": 4, "disagree": 0}, "on_each_pair's_order": {"agree": 0, "disagree": 0, "too_close_to_tell": 6}, "mean_difference": -0.5, "mean_absolute_difference_as_percent_of_the_mean_size": 2.6, "mean_absolute_difference_in_changes_between_members_as_percent_of_their_mean_size": null}}}]}